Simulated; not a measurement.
{"formula": "Y4Ir2InGe4", "space_group": "C2/m", "property": "plasma frequency and Fermi velocity", "method": {"name": "r²SCAN", "program": "The DFT code and BoltzTraP2 26.3.1", "known_error": "In our tests on 28 metals, its plasma frequencies missed the measured ones by 13% in the median and were mostly too high, most of all in the magnets Fe and FeSn, at 1.7 and 2.6 times the measured."}, "notes": ["BoltzTraP2 interpolated the bands from 787 irreducible k-points. The sums over the Fermi surface are at 300 K, without spin–orbit coupling. The plasma frequency is Drude's, unscreened. All electrons are taken to have one mean free path λ, which isn't calculated. Correlations that make electrons heavier are left out."], "structure": {"cell": {"a": 15.726, "b": 4.273, "c": 7.002, "beta": 106.84}, "sites": [["Y", "4i", 0.3454, 0, 0.0697], ["Y", "4i", 0.4131, 0, 0.6159], ["Ir", "4i", 0.2194, 0, 0.6288], ["In", "2a", 0, 0, 0], ["Ge", "4i", 0.0644, 0, 0.6589], ["Ge", "4i", 0.2006, 0, 0.2559]], "relaxed_in": "r²SCAN", "starting_structure": "a guess, made by putting other elements into another crystal's structure, and relaxing or resizing it with learned potentials"}, "values": {"plasma_frequency_eV": 2.36, "rms_fermi_velocity_1e5_m_per_s": 2.86, "resistivity_times_mean_free_path_1e-16_ohm_m2": 28.1, "lowest_plasma_frequency_eV": 2.08, "highest_plasma_frequency_eV": 2.69, "resistivity_times_mean_free_path_along_best_axis_1e-16_ohm_m2": 22.2, "resistivity_times_mean_free_path_along_worst_axis_1e-16_ohm_m2": 34.1}, "ground_state": {"method": "r²SCAN", "program": "dft", "energy_above_hull_meV_per_atom": 17, "magnetic_order": "none"}, "notes_on_the_results": {"notes": ["The plasma frequency is 2.69 eV at 12° from the normal to the ab plane, 2.26 along b and 2.08 at 12° from a, with a root mean square of 2.36. On their own k-mesh, these sums have 0.53 states per eV and atom at the Fermi level.", "The resistivity times λ is 22.2 × 10⁻¹⁶ Ω m² at 3° from the normal to the ab plane, 30.7 along b and 34.1 at 3° from a, with a harmonic mean of 28.1."]}, "run_times": {"this_property": ["r²SCAN single point with band energies, 5 runs (11 atoms, 200 k-points): from 12 s (bands at 112 k-points) to 33 s (bands at 787 k-points) on 16 vCPUs (AMD EPYC), summing to 1.7 min.", "BoltzTraP2, band interpolation and Boltzmann transport, 3 runs (11 atoms, 5 bands): from 3 s (112 irreducible k-points) to 5 s (787 irreducible k-points) on 4 vCPUs (AMD EPYC), summing to 11 s.", "Together these used 28 vCPU-minutes."]}}